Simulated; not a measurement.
{"formula": "Pt9Ag3B5", "space_group": "P-62m", "property": "Bader charges", "method": {"name": "r²SCAN, with Bader's analysis of the density", "program": "our DFT code", "known_error": "In our tests on over 100 crystals, our DFT code's and VASP's mean charges of an element differed by 0.01 e in the median, and by about 0.3 e at most, in perchlorates, where our DFT code's match a calculation with all the electrons."}, "notes": ["Sites are numbered by element in the order of the structure's list, and are given only where an element's atoms differ by 0.05 e or more.", "A Bader charge is not an oxidation state: in a salt it's usually smaller, and in an alloy it also counts how the atoms share the space.", "Our own script averages the atoms' charges, and gives any maximum of the density on a bond between two like atoms of a non-metal or metalloid to those atoms.", "Electrons between the atoms, as in an electride, count as an atom's unless the density has a maximum there.", "The values leave out spin–orbit coupling."], "values": {"mean_charges_e": {"Pt": -0.28, "Ag": 0.29, "B": 0.33}, "charges_of_unlike_sites_e": {"Pt1": -0.24, "Pt2": -0.3}, "mean_basin_volumes_Å3": {"Pt": 16.4, "Ag": 13.7, "B": 6.7}}, "structure": {"cell": {"a": 9.462, "c": 2.864}, "sites": [["Pt", "3f", 0.1701, 0, 0], ["Pt", "6k", 0.2028, 0.7435, 0.5], ["Ag", "3f", 0.4599, 0, 0], ["B", "2c", "1/3", "2/3", 0], ["B", "3g", 0.8026, 0, 0.5]], "relaxed_in": "r²SCAN", "starting_structure": "a guess, made by putting other elements into another crystal's structure, and relaxing or resizing it with learned potentials"}, "ground_state": {"method": "r²SCAN", "program": "our DFT code", "energy_above_hull_meV_per_atom": 78, "magnetic_order": "none"}, "run_times": {"this_property": ["Our DFT code, r²SCAN single point with Bader charges (17 atoms, 459 k-points): 1.8 min on 4 vCPUs (Intel Xeon)."]}}